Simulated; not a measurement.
{"subject": "Segregation of Ta to the Σ5 (001) twist boundary of Cu (fcc)", "series": ["Guests at the Σ5 (001) twist boundary of Cu (fcc), in which the guest changes", "Ta at the grain boundaries of Cu (fcc), in which the boundary changes", "Ta at the Σ5 (001) twist boundary of fcc metals, in which the host changes"], "method": "Plane-wave PAW r²SCAN, at a cutoff of 450 eV, with no spin–orbit coupling, zero-point energy or entropy. The periodic cell has 150 sites and one guest for every 0.64 nm² of the boundary, 8.0 Å from its images. Its size is fixed, and its second boundary, whose atoms are held, is 14.6 Å away. The learned potential PET-MAD proposed forms at the boundary from 35 starts. r²SCAN relaxed 7 of those forms, mostly the likeliest to be lowest. The perfect crystal, in a cell of 108 sites, was searched likewise. The starts had the guest both on sites and in holes, and an atom that it replaces goes to the perfect crystal. The boundary has more symmetry than the whole cell, so some of the forms that were relaxed may be near copies. Only the lowest of any that match is listed. A guest beside a vacancy wasn't tried, and a large one may lie lower there. Relaxations ran to 0.015 eV/Å, looser than the program's default, on 6 k-points with a Gaussian smearing of 0.25 eV. Each energy is a single point on 33 k-points, at a smearing of 0.15 eV, with a search for lower electronic states, extrapolated to no smearing. In those the program solves a few k-points and interpolates to the rest, which isn't its default, and the search's trials take a coarser mesh. The other cells' meshes are about as dense. The other methods are such single points on r²SCAN's lowest structures, scaled to their own volume of Cu: PBEsol (360 eV, lengths × 0.9964) and RPBE (360 eV, lengths × 1.0269). Neighbours are an element's atoms up to 1.25 times as far as its nearest. A segregation energy is a form's energy less that of the guest's lowest form in the perfect crystal, so a negative one means that the boundary binds it. Whether the guest would dissolve or precipitate isn't tested.", "known_errors": "In our tests on 14 cases in metals, twice the area moved the lowest segregation energy by 0.04 eV on average (6% of the mean size, and at most 0.20 eV), and the change in the work of separation by 0.05 eV on average (5% of the mean size, and at most 0.39 eV). Harder searches on other potentials found a form over 0.05 eV lower, in the bulk or at the boundary, in none of 40 random cases, and on the faces in 1 of 40.", "lab_check": "This sort missed its lab check, of segregation energies in metals. Differences between guests' enthalpies in one metal were off by 0.43 eV, or 139% of their measured size. The median of three of our higher-energy boundaries stood for a polycrystal. Ours is the lowest site's energy at 0 K, while a measurement is made hot, and averages over many sites.", "clean_boundary": {"method": "r²SCAN", "crystal": "fcc", "sigma": 5, "disorientation_deg": 36.87, "energy_J_m2": 0.824, "excess_volume_A": 0.3, "work_of_separation_J_m2": 2.66, "roomiest_hole_radius_A": 1.87, "roomiest_hole_radius_in_the_bulk_A": 1.79, "repeat_in_coincidence_cells": 1, "found_by": "A search of 11,328 trials on interatomic potentials, ranked by the learned PET-MAD, varied the grains' slide, the boundary's number of atoms and its repeat, at the crystal's composition. r²SCAN relaxed the lowest candidates, and this is the lowest of those that ended soundly, or the simplest that ties with it. Another form lies within 3% of its energy."}, "in_the_perfect_crystal": [{"form": "in place of Cu", "r²SCAN": {"site_without_the_guest": {"neighbours": "12 Cu at a mean 2.53 Å", "Voronoi_volume_A3": 11.4}, "guest_to_neighbours_A": {"Cu": [2.59, 2.59, 2.59, 2.59, 2.59, 2.59, 2.59, 2.59, 2.59, 2.59, 2.59, 2.59]}, "guest_Voronoi_volume_A3": 12.3, "largest_move_of_the_host_A": 0.06, "guest_Bader_charge_e": 1.18, "guest_Hirshfeld_moment_muB": 0.0}, "PBEsol": {"guest_Hirshfeld_moment_muB": 0.0}, "RPBE": {"guest_Hirshfeld_moment_muB": 0.0}}], "at_the_boundary": [{"form": "in place of Cu, 0.9 Å from the plane (the roomiest site)", "r²SCAN": {"site_without_the_guest": {"neighbours": "12 Cu at a mean 2.61 Å", "Voronoi_volume_A3": 13.0}, "guest_to_neighbours_A": {"Cu": [2.65, 2.65, 2.66, 2.66, 2.67, 2.67, 2.67, 2.68, 2.69, 2.69, 2.69, 2.69]}, "guest_Voronoi_volume_A3": 13.8, "largest_move_of_the_host_A": 0.07, "guest_Bader_charge_e": 1.22, "guest_Hirshfeld_moment_muB": 0.0, "segregation_energy_eV": -0.49}, "PBEsol": {"guest_Hirshfeld_moment_muB": 0.0}, "RPBE": {"guest_Hirshfeld_moment_muB": 0.0}}, {"form": "in place of Cu, 2.8 Å from the plane", "r²SCAN": {"site_without_the_guest": {"neighbours": "12 Cu at a mean 2.53 Å", "Voronoi_volume_A3": 11.5}, "guest_to_neighbours_A": {"Cu": [2.56, 2.56, 2.57, 2.59, 2.61, 2.61, 2.61, 2.61, 2.62, 2.62, 2.62, 2.66]}, "guest_Voronoi_volume_A3": 12.5, "largest_move_of_the_host_A": 0.13, "guest_Bader_charge_e": 1.18, "guest_Hirshfeld_moment_muB": 0.0, "segregation_energy_eV": -0.18}}, {"form": "in place of Cu, 2.9 Å from the plane (the tightest site)", "r²SCAN": {"site_without_the_guest": {"neighbours": "12 Cu at a mean 2.52 Å", "Voronoi_volume_A3": 11.3}, "guest_to_neighbours_A": {"Cu": [2.59, 2.59, 2.59, 2.59, 2.59, 2.6, 2.6, 2.6, 2.62, 2.62, 2.62, 2.62]}, "guest_Voronoi_volume_A3": 12.5, "largest_move_of_the_host_A": 0.19, "guest_Bader_charge_e": 1.19, "guest_Hirshfeld_moment_muB": 0.0, "segregation_energy_eV": -0.01}}], "lowest_form": {"segregation_energy_eV": {"r²SCAN": -0.49, "PBEsol": -0.49, "RPBE": -0.35}, "agreement": "The methods agree on the sign. In r²SCAN, PBEsol and RPBE the boundary binds the guest. They span 0.14 eV, or 29% of the largest."}, "cohesion": {"method": "The cell is parted at the weakest cut that was found for the clean boundary (others may be as weak) by 13 Å of vacuum, with a dipole correction, and relaxed. The change in the work of separation is the guest's energy on the faces less that in its lowest form at the boundary (Rice and Wang's measure), so a positive one strengthens it and a negative one embrittles it. This is ideal brittle parting, with no plasticity, and it matters only as far as the guest gathers there. r²SCAN relaxed 3 of the potential's forms on the faces.", "lab_check": "This sort passed its lab check, of the sign of a guest's effect on cohesion in metals. Most of those measurements are loose, and the size of the change is unchecked.", "with_the_guest_in_its_lowest_form_on_or_just_under_either_face": {"form": "in place of Cu, 1.6 Å beneath the outermost plane of a face", "r²SCAN": {"site_without_the_guest": {"neighbours": "12 Cu at a mean 2.52 Å", "Voronoi_volume_A3": 11.3}, "guest_to_neighbours_A": {"Cu": [2.56, 2.56, 2.56, 2.56, 2.59, 2.59, 2.59, 2.59, 2.62, 2.62, 2.62, 2.62]}, "guest_Voronoi_volume_A3": 12.3, "largest_move_of_the_host_A": 0.19, "guest_Bader_charge_e": 1.21, "guest_Hirshfeld_moment_muB": 0.0, "change_in_work_function_eV": -0.03, "segregation_energy_eV": -0.17}, "PBEsol": {"guest_Hirshfeld_moment_muB": 0.0}, "RPBE": {"guest_Hirshfeld_moment_muB": 0.0}, "change_in_work_of_separation_eV_per_guest": {"r²SCAN": 0.32, "PBEsol": 0.33, "RPBE": 0.2}, "at_this_coverage": {"r²SCAN": {"J_m2": 0.08, "percent_of_the_clean_work": 3.0}}, "agreement": "The methods agree on the sign. In r²SCAN, PBEsol and RPBE it raises the work of separation of the boundary. They span 0.13 eV, or 39% of the largest."}, "with_the_guest_left_where_that_cut_finds_it": {"form": "in place of Cu, 0.2 Å beyond the outermost plane of a face", "r²SCAN": {"site_without_the_guest": {"neighbours": "8 Cu at a mean 2.51 Å"}, "guest_to_neighbours_A": {"Cu": [2.61, 2.61, 2.61, 2.61, 2.62, 2.62, 2.62, 2.62]}, "largest_move_of_the_host_A": 0.12, "guest_Bader_charge_e": 0.98, "guest_Hirshfeld_moment_muB": 0.87, "change_in_work_function_eV": -0.03, "segregation_energy_eV": 0.78}, "PBEsol": {"guest_Hirshfeld_moment_muB": 0.0}, "RPBE": {"guest_Hirshfeld_moment_muB": 0.63}, "change_in_work_of_separation_eV_per_guest": {"r²SCAN": 1.26, "PBEsol": 1.29, "RPBE": 1.33}, "at_this_coverage": {"r²SCAN": {"J_m2": 0.32, "percent_of_the_clean_work": 11.9}}, "agreement": "The methods agree on the sign. In r²SCAN, PBEsol and RPBE it raises the work of this parting, which isn't the easiest. They span 0.07 eV, or 5% of the largest."}}, "structure": {"about": "The lowest form at the boundary, relaxed in r²SCAN, in Å, from the guest outwards. The boundary is normal to z.", "cell": [[5.654, 5.654, 0.0], [-5.654, 5.654, 0.0], [-2.822, -0.526, 27.417]], "atoms": "Ta 0.00 0.00 0.00; Cu 0.53 -1.70 1.96; Cu -1.71 -0.52 1.96; Cu 1.70 0.54 1.96; Cu -0.52 1.72 1.96; Cu 2.38 1.19 -0.23; Cu 1.19 -2.38 -0.23; Cu -1.20 2.38 -0.23; Cu -2.38 -1.19 -0.23; Cu 0.55 1.69 -2.01; Cu 1.69 -0.56 -2.02; Cu -0.56 -1.69 -2.01; Cu -1.69 0.56 -2.02; Cu 1.10 3.29 -0.23; Cu 3.29 -1.10 -0.23; Cu -1.11 -3.29 -0.23; Cu -3.30 1.10 -0.23; Cu 0.00 0.01 3.72; Cu 0.00 0.00 -3.81; Cu -2.83 -2.82 1.73; Cu -2.83 2.84 1.72; Cu -0.50 -3.97 1.94; Cu 3.98 -0.49 1.94; Cu -3.99 0.51 1.94; Cu 0.50 4.00 1.94; Cu -1.16 -2.27 3.68; Cu 2.28 -1.15 3.68; Cu -2.28 1.17 3.68; Cu 2.82 2.83 -2.05; Cu 2.82 -2.83 -2.05; Cu 1.16 2.29 3.68; Cu 3.99 0.57 -1.99; Cu -0.58 3.99 -1.99; Cu 0.57 -4.00 -1.99; Cu -4.00 -0.57 -1.98; Cu 2.26 1.13 -3.80; Cu 1.12 -2.27 -3.80; Cu -1.13 2.26 -3.80; Cu -2.27 -1.13 -3.80; Cu 1.16 -3.39 3.69; Cu -3.40 -1.14 3.70; Cu 3.40 1.17 3.69; Cu -1.16 3.41 3.69; Cu 1.12 3.40 -3.81; Cu 3.40 -1.12 -3.81; Cu -3.41 1.12 -3.81; Cu -1.13 -3.41 -3.81; Cu 5.65 0.00 -0.02; Cu 0.56 -1.69 5.47; Cu -1.70 -0.55 5.47; Cu 1.70 0.58 5.47; Cu -0.57 1.71 5.47; Cu 0.56 1.70 -5.58; Cu 1.70 -0.57 -5.59; Cu -0.57 -1.70 -5.58; Cu -1.70 0.56 -5.59; Cu -0.56 -3.94 5.49; Cu 3.95 -0.54 5.49; Cu -5.66 0.01 3.74; Cu -3.95 0.57 5.49; Cu -2.83 -2.81 5.49; Cu 0.56 3.96 5.49; Cu -2.83 2.84 5.49; Cu 5.65 0.00 -3.81; Cu 2.82 2.82 -5.58; Cu 2.82 -2.83 -5.58; Cu 3.95 0.56 -5.60; Cu -0.57 3.95 -5.60; Cu 0.56 -3.96 -5.60; Cu -3.96 -0.57 -5.60; Cu 0.00 0.01 7.25; Cu 0.00 0.00 -7.37; Cu -1.13 -2.25 7.26; Cu 2.26 -1.12 7.26; Cu 1.13 2.27 7.26; Cu -2.26 1.14 7.27; Cu -1.14 2.26 -7.37; Cu 2.26 1.13 -7.37; Cu 1.13 -2.27 -7.37; Cu -2.27 -1.14 -7.38; Cu 1.13 -3.38 7.26; Cu -3.39 -1.12 7.26; Cu -1.14 3.40 7.26; Cu 3.39 1.15 7.27; Cu 1.13 3.39 -7.38; Cu -3.39 1.13 -7.38; Cu -1.14 -3.39 -7.37; Cu 3.39 -1.14 -7.38; Cu -5.66 0.01 7.25; Cu 0.56 -1.68 9.03; Cu 1.69 0.58 9.04; Cu -1.69 -0.56 9.04; Cu -0.56 1.71 9.04; Cu 5.65 0.00 -7.37; Cu 0.56 1.69 -9.15; Cu 1.69 -0.57 -9.16; Cu -1.70 0.57 -9.16; Cu -0.56 -1.70 -9.16; Cu -0.56 -3.94 9.04; Cu 0.56 3.97 9.03; Cu 3.96 -0.56 9.04; Cu -2.83 -2.81 9.05; Cu -3.97 0.58 9.04; Cu -2.83 2.85 9.05; Cu 0.56 -3.96 -9.15; Cu -0.56 3.95 -9.16; Cu 3.95 0.57 -9.16; Cu 2.82 2.81 -9.17; Cu 2.82 -2.84 -9.17; Cu 1.69 5.08 -9.16; Cu 0.01 -0.01 10.84; Cu 0.01 0.02 -10.96; Cu -2.26 1.14 10.77; Cu 2.23 -1.13 10.84; Cu -1.11 -2.24 10.84; Cu 1.12 2.30 10.84; Cu -2.26 -1.14 -10.90; Cu 2.23 1.13 -10.96; Cu -1.11 2.24 -10.96; Cu 1.12 -2.29 -10.96; Cu 1.12 -3.35 10.84; Cu -1.11 3.42 10.84; Cu -3.42 -1.13 10.84; Cu 3.39 -1.14 -10.90; Cu 1.12 3.36 -10.96; Cu -3.42 1.13 -10.96; Cu -2.26 -4.51 10.78; Cu 4.55 2.25 -10.96; Cu -5.65 -0.01 10.84; Cu 5.66 0.02 -10.96; Cu -0.59 1.64 12.57; Cu 1.72 0.65 12.56; Cu -1.77 -0.53 12.57; Cu -0.59 -1.63 -12.70; Cu 1.72 -0.64 -12.69; Cu -1.77 0.54 -12.69; Cu 0.57 -1.68 12.79; Cu 0.56 1.68 -12.91; Cu 3.89 -0.53 12.57; Cu -2.76 2.82 12.56; Cu -2.76 -2.83 12.56; Cu -3.94 0.65 12.56; Cu -0.59 -4.01 12.57; Cu 3.89 0.54 -12.69; Cu 2.89 -2.81 -12.69; Cu 2.89 2.84 -12.69; Cu 0.56 -3.97 -12.91; Cu 1.72 5.01 -12.69; Cu 5.07 -1.63 -12.70; Cu -5.09 -1.68 12.79"}, "run_times": ["relaxations with the learned potential PET-MAD, which propose the guest's sites, 3 runs (108 to 150 atoms): 130 to 271 s each on 16 vCPUs (AMD EPYC).", "r²SCAN relaxation, 4 runs (108 to 109 atoms): 95 to 391 s each on 8 vCPUs (AMD EPYC).", "r²SCAN single point, with a search for lower electronic states, in the DFT code, 4 runs (108 to 150 atoms): 354 to 1,585 s each on 16 vCPUs (AMD EPYC, Intel Xeon).", "PBEsol stresses of the perfect crystal, for its lattice, in the DFT code (1 atoms): 4 s on 16 vCPUs (AMD EPYC).", "PBEsol single point, with a search for lower electronic states, in the DFT code, 2 runs (108 atoms): 319 to 618 s each on 8 vCPUs (AMD EPYC).", "RPBE stresses of the perfect crystal, for its lattice, in the DFT code (1 atoms): 5 s on 16 vCPUs (AMD EPYC).", "RPBE single point, with a search for lower electronic states, in the DFT code, 2 runs (108 atoms): 466 to 627 s each on 8 vCPUs (AMD EPYC).", "r²SCAN relaxation (150 atoms): 11 s on one H200.", "r²SCAN relaxation, 9 runs (150 atoms): 279 to 2,813 s each on 16 vCPUs (AMD EPYC, Intel Xeon).", "r²SCAN single point, with a search for lower electronic states, in the DFT code, 7 runs (150 atoms): 477 to 1,123 s each on 32 vCPUs (AMD EPYC, Intel Xeon).", "PBEsol single point, with a search for lower electronic states, in the DFT code, 3 runs (150 atoms): 29 to 76 s each on one H100.", "PBEsol single point, with a search for lower electronic states, in the DFT code (150 atoms): 820 s on 16 vCPUs (AMD EPYC).", "RPBE single point, with a search for lower electronic states, in the DFT code, 3 runs (150 atoms): 29 to 45 s each on one H100.", "RPBE single point, with a search for lower electronic states, in the DFT code (150 atoms): 862 s on 16 vCPUs (AMD EPYC).", "r²SCAN relaxation, 4 runs (150 to 151 atoms): 19 to 25 s each on one H100.", "r²SCAN single point, with a search for lower electronic states, in the DFT code, 2 runs (150 atoms): 53 to 60 s each on one H100.", "PBEsol single point, with a search for lower electronic states, in the DFT code (150 atoms): 29 s on one H200.", "RPBE single point, with a search for lower electronic states, in the DFT code (150 atoms): 31 s on one H200."]}